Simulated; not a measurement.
{"property": "local vibrational modes of a defect", "host": "monoclinic HfO₂", "formula": "HfO2", "defect": "N on a site of O paired with N on a site of O", "symbol": "N_O–N_O", "charge": "+2", "space_group_of_the_host": "P2_1/c", "series": ["Local modes of N on a site of O paired with another defect, in monoclinic HfO₂", "Local modes of N_O–N_O in monoclinic HfO₂, by charge", "Local modes of N_O–N_O(+2) across hosts"], "method": "Every value is calculated by DFT, and not measured, in the plane-wave PAW program VASP 6.6.1, and is in the meta-GGA r²SCAN unless it's under another method's name. The cell has 96 sites, on the lattice of r²SCAN in our DFT code, with one mean-value k-point, a cutoff of 500 eV and the PAW files Hf_sv_GW, N_GW_new and O_GW_new. Its charge has a uniform background, and its forces no correction for that. Each run began with a rough one in PBEsol, from neutral atoms, whose mismatch in charge can set off a BRMIX warning there. The form and spin that it starts from were the lowest at this charge in HSE06, in a search of many sites, shapes and spins in our DFT code, on an earlier build, in which this charge is stable for some Fermi levels. That leaves out states whose carrier spreads into the host's bands. Such a search misses a lower form in about 4% of cases. r²SCAN relaxed that start, and moved each light atom (N#2 and N#1) by ±0.02 Å along three axes. The other force constants began as the perfect supercell's in r²SCAN, with guessed springs for new bonds. Those that a local mode needs were then calculated, by further moves along it, until at least 95% of it lay along calculated moves. That analysis is by our own code. To compare methods, the screened hybrid HSE06 and the GGAs PBEsol and RPBE were each set to relax the defect in that cell, and to move it there along the highest of those modes, up to three (only the highest of a degenerate set), allowing for a small change in their shape. All keep that one lattice. Each method's own would change its values. There is no dispersion term, spin–orbit coupling, temperature or zero-point expansion of the lattice.", "lab_check": "For modes of heavier atoms, r²SCAN passed a check against 45 measured lines in semiconductors, with none in an oxide. It found no mode for one. Its harmonic values of the rest were 2.0% off on average and 9% at worst, and its changes between defects in one host were 8% off, with the right sign in 269 of the 270 that were over 3%. HSE06 was about 2% off, and PBEsol and RPBE 3 to 4% too low. Over both H and heavier atoms, 45 isotope shifts were 4.6% off. Most of the measured lines were read in abstracts, reviews and tables, and no mode in a gap of the host's bands was among them.", "known_error": "In 95 defects in oxides, nitrides and other crystals with wide gaps, a cell of about twice this size changed local modes by 0.5% on average and 2.6% at most, but for one that relaxed otherwise. A 2×2×2 k-mesh changed those of about 120 defects by 0.2% on average and 3% at most. Harder PAW files at 950 eV changed 115 defects' modes by 0.5% on average and 7% at most. Moving every atom changed three defects' by at most 0.2%. A mode near a band's edge can count as local in one cell and not in another, and one can be missed if it's weakly localised, above all in a gap, or if it lies mostly on a displaced neighbour. Under 1,000 cm⁻¹ HSE06's values, which come from its forces, are now and then rough. ", "definitions": "A local mode here lies outside the perfect crystal's phonon bands (over 1% above their top, or in a gap and 2.5% clear of them), and has at least 30% of its kinetic energy on the light atoms and their neighbours. The defect's other atoms may have modes of their own, which are given apart, and only where they were calculated and lie over 2% above the bands. The point group is that of the atoms within about 3 Å of the defect, to 0.05 Å. Modes that it makes degenerate are given as one, at their mean, since the cell's shape and its k-points can split them, and can lower the point group too. Wavenumbers are harmonic unless they're called anharmonic, and are for each element's commonest isotope. Whether a mode shows in infrared absorption or Raman scattering isn't calculated. A light atom's force constants and own wavenumbers are with every other atom held, along its three principal axes, and aren't lines of a spectrum. Its quartiles are those of the wavenumbers among which its kinetic energy along that axis is shared once all atoms move. Inside the host's bands these are rough, since they rest mostly on the perfect crystal's force constants, and are no sharp lines. A small v is a vacancy.", "notes": ["In the search another spin lay within about 0.1 eV, so its spin is undecided."], "structure_in_r²SCAN": {"shape": "One N lies 0.75 Å from a 3-fold site of O, with 1 N at 1.27 Å, 3 Hf at 2.25 to 2.36 Å and 4 O at 2.60 to 2.65 Å. One N lies 0.98 Å from a 3-fold site of O, with 1 N at 1.27 Å, 2 Hf at 2.22 to 2.25 Å and 4 O at 2.63 to 2.83 Å. Those two atoms are 1.27 Å apart.", "point_group": "C1", "atoms_Å": {"N#1": "0.000 0.000 0.000", "N#2": "0.105 0.398 -1.200", "Hf#3": "-1.202 -1.369 -1.495", "Hf#4": "-1.571 1.081 1.198", "Hf#5": "1.975 1.486 -1.829", "Hf#6": "1.502 -1.619 0.697"}, "largest_force_left_eV/Å": 0.005}, "electrons_in_r²SCAN": {"net_spin_μB": 2, "moments_in_the_atoms'_spheres_μB": {"N#1": 0.52, "N#2": 0.62, "Hf#3": 0.08, "Hf#4": 0.06, "Hf#5": 0.06, "Hf#6": 0.08}, "least_gap_within_one_spin_at_the_k_point_eV": 2.68, "energies_of_other_net_spins_above_it_unrelaxed_eV": {"0 μB, with every electron paired (opposed spins weren't tried, and may lie lower)": 0.65, "4 μB": 4.81}}, "top_of_the_host's_phonon_bands_in_r²SCAN": "820 cm⁻¹, from the force constants of a perfect cell of 144 sites. Those lack the long-range field of the longest longitudinal optical waves, which may lie higher, or in a gap. Without that field a gap among the optical bands can also close, and a mode in it then isn't listed.", "local_modes": [{"r²SCAN_wavenumber_cm⁻¹": 1439, "degeneracy": 1, "lies": "75% above the host's phonon bands", "motion": "It mainly stretches N#1–N#2.", "shares_of_its_kinetic_energy": {"N#2": 0.5, "N#1": 0.5}, "moves_for_a_longest_of_1": {"N#1": "-0.08 -0.31 0.94", "N#2": "0.11 0.35 -0.93"}, "changes_of_bonds_with_those_moves": {"N#1–N#2": 2.0, "N#2–Hf#3": 0.22, "N#2–Hf#5": -0.52, "N#1–Hf#4": -0.41, "N#1–Hf#6": -0.45, "N#1–Hf#3": 0.38}, "isotopes_in_r²SCAN": [{"change": "¹⁵N in place of ¹⁴N at N#2 and N#1", "wavenumber_cm⁻¹": 1390, "shift_cm⁻¹": -48.6}], "by_method_cm⁻¹": {"r²SCAN": 1439, "HSE06": 1512, "PBEsol": 1442, "RPBE": 1419}, "methods'_range_as_%_of_their_mean": 6.4}], "light_atoms_in_r²SCAN": [{"atom": "N#2", "neighbours_Å": {"N#1": 1.268, "Hf#3": 2.217, "Hf#5": 2.253}, "principal_axes": [{"axis": "-0.14 -0.39 0.91", "force_constant_eV/Å²": 55.5, "own_wavenumber_cm⁻¹": 1038, "quartiles_cm⁻¹": [220, 1440, 1440]}, {"axis": "-0.74 -0.57 -0.36", "force_constant_eV/Å²": 13.4, "own_wavenumber_cm⁻¹": 510, "quartiles_cm⁻¹": [480, 520, 540]}, {"axis": "-0.66 0.72 0.20", "force_constant_eV/Å²": 5.72, "own_wavenumber_cm⁻¹": 333, "quartiles_cm⁻¹": [270, 310, 370]}]}, {"atom": "N#1", "neighbours_Å": {"N#2": 1.268, "Hf#4": 2.252, "Hf#6": 2.315, "Hf#3": 2.357}, "principal_axes": [{"axis": "-0.09 -0.28 0.96", "force_constant_eV/Å²": 55.0, "own_wavenumber_cm⁻¹": 1034, "quartiles_cm⁻¹": [220, 680, 1440]}, {"axis": "0.79 -0.61 -0.10", "force_constant_eV/Å²": 13.1, "own_wavenumber_cm⁻¹": 505, "quartiles_cm⁻¹": [470, 510, 540]}, {"axis": "0.61 0.74 0.27", "force_constant_eV/Å²": 9.01, "own_wavenumber_cm⁻¹": 418, "quartiles_cm⁻¹": [350, 420, 450]}]}], "bonds_by_method_Å": {"N#1–N#2": {"r²SCAN": 1.268, "HSE06": 1.26, "PBEsol": 1.269, "RPBE": 1.276}}, "host_crystal": {"primitive_cell_Å": ["5.1136 0.0000 -0.0068", "0.0000 5.1816 0.0000", "-0.8647 0.0000 5.2237"], "supercell_matrices": {"96 sites": [[0, 0, -2], [2, 0, 1], [-1, -2, 0]]}}, "run_times": ["r²SCAN relaxation, force constants and local modes, in VASP, in the small cell (96 atoms): 4,571 s on 32 vCPUs (AMD EPYC).", "HSE06 relaxation and displacements, in VASP, in the small cell (96 atoms): 7,746 s on 32 vCPUs (Intel Xeon).", "PBEsol relaxation and displacements, in VASP, in the small cell (96 atoms): 614 s on 32 vCPUs (AMD EPYC).", "RPBE relaxation and displacements, in VASP, in the small cell (96 atoms): 708 s on 32 vCPUs (AMD EPYC).", "r²SCAN single point at another spin, in VASP, in the small cell (96 atoms): 154 s on 16 vCPUs (AMD EPYC).", "r²SCAN single point at another spin, in VASP, in the small cell (96 atoms): 199 s on 32 vCPUs (AMD EPYC)."]}